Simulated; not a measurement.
{"property": "wetting of a surface by a metal: the energies of its first pseudomorphic layers", "metal": "Ta", "substrate": "bare WC(0001), ending in W", "series": ["Whole layers on bare WC(0001), ending in W, by the metal", "Whole layers of Ta, by the substrate"], "slab": "The slab was cut from the bulk crystal, with 7 atomic layers, and W outermost on both sides. The lowest 3 are held at the bulk's places. Its cell has 7 atoms.", "method": "Plane-wave PAW DFT, with a dipole correction, a 16×16 k-mesh and 0.15 eV of Gaussian smearing, from which the energies are extrapolated to none. r²SCAN+rVV10 (cutoff 450 eV) chose the structures. PBEsol (420 eV), rev-vdW-DF2 (420 eV) and RPBE (420 eV) relaxed those again wherever they give a value, with no wider search. All are on r²SCAN+rVV10's lattice. In the DFT code each final energy had a search for lower electronic states with collinear spins, which doesn't try every magnetic order. There is no spin–orbit, zero-point or thermal term, and no vibrations were calculated. The free atom is in each method's lowest state, which needn't be the real atom's.", "search": "Each layer has one atom in the face's smallest cell. It was relaxed from several symmetric places on each of the lowest stacks so far. Each method then relaxed the best again from a shifted start with no symmetry, while the other places may be saddles. The face's smallest cell allows nothing with a longer period, such as a slightly denser or looser layer, a dislocation, a ripple, or an alloy or antiferromagnetic order within a layer, any of which could lie lower. The clean face is unreconstructed too, which favours wetting where the real one reconstructs.", "definitions": "A layer's energy is the best stack's with it less the best without it, for each atom, over the unstrained bulk metal. If the first is negative, a whole layer is lower than large islands on this bare surface, so the metal wets it in equilibrium. If it's positive, this pseudomorphic layer alone doesn't wet.", "known_errors": "This method missed our own mark against measurements. In r²SCAN+rVV10 the first layer's sign gave the observed growth in 29 of 35 pairs, and wrongly said 'wets' in 1 and 'does not wet' in 5, while guessing that metals alone are wetted gets 29. Most of the latter misses are cobalt's. Real growth needn't be in equilibrium, and no nitride or carbide was among those pairs. On twelve of their own faces, metals' layers, which should be zero, were within 0.04 eV of it (about 1% of their cohesive energies). The smallest cell can hold a layer that isn't stable. ", "layers'_energies_over_the_bulk_metal_eV": {"layer 1": {"r²SCAN+rVV10": -0.06, "PBEsol": -0.06, "rev-vdW-DF2": -0.07, "RPBE": -0.02}, "layer 2": {"r²SCAN+rVV10": 0.06, "PBEsol": 0.05, "rev-vdW-DF2": 0.06, "RPBE": 0.08}, "layer 3": {"r²SCAN+rVV10": 0.11, "PBEsol": 0.11, "rev-vdW-DF2": 0.1, "RPBE": 0.11}}, "agreement_on_the_sign": {"layer 1": "too close to tell, as a value is within 0.04 eV of zero", "layer 2": "all 4 methods agree", "layer 3": "all 4 methods agree"}, "first_layer's_change_of_the_surface_energy_J_per_m2": {"r²SCAN+rVV10": -0.14, "PBEsol": -0.14, "rev-vdW-DF2": -0.16, "RPBE": -0.05}, "first_layer's_binding_against_free_atoms_eV": {"r²SCAN+rVV10": 8.37, "PBEsol": 8.99, "rev-vdW-DF2": 8.33, "RPBE": 7.5}, "free_atom's_unpaired_electrons": {"r²SCAN+rVV10": 3.0, "PBEsol": 3.0, "rev-vdW-DF2": 3.0, "RPBE": 3.0}, "bulk_metal_cohesive_energy_eV": {"r²SCAN+rVV10": 8.31, "PBEsol": 8.93, "rev-vdW-DF2": 8.26, "RPBE": 7.48}, "in_r²SCAN+rVV10": {"surface_cell_ang": [[2.518, 1.454], [-2.518, 1.454]], "bulk_metal": "bcc, with a = 3.294 Å", "principal_strains_of_the_layers_percent": {"against its own bcc (110)": [8.1, -11.8], "against fcc (111) at the same volume per atom": [-0.9, -0.9]}, "clean_slab": {"work_function_eV": 5.12}, "with 1 layer": {"neighbours_beneath_from_the_first_layer_up": ["2 W at 2.75 Å"], "top_layer's_other_places_over_this_one_eV": {"1 W at 2.82 Å and 2 W at 3.06 Å": 0.17, "3 W at 2.97 Å": 0.28}, "bader_charges_from_the_first_layer_up_e": [0.14], "Hirshfeld_moments_from_the_first_layer_up_muB": [0.0], "top_layer's_d_band_centre_within_-10_to_8_eV_of_the_Fermi_level_eV": 1.09, "work_function_eV": 4.98, "atoms_ang": ["W 0.000 0.000 2.000", "C -0.839 1.454 3.416", "W 0.000 0.000 4.833", "C -0.840 1.454 6.253", "W -0.001 0.000 7.669", "C -0.839 1.454 9.095", "W 0.011 0.000 10.495", "Ta 2.496 0.000 12.832"]}, "with 2 layers": {"neighbours_beneath_from_the_first_layer_up": ["2 W at 2.80 Å", "2 Ta at 2.78 Å, and straight above W at a depth of 4.76 Å"], "bader_charges_from_the_first_layer_up_e": [0.29, -0.1], "Hirshfeld_moments_from_the_first_layer_up_muB": [0.0, 0.0], "top_layer's_d_band_centre_within_-10_to_8_eV_of_the_Fermi_level_eV": 1.21, "work_function_eV": 5.12, "atoms_ang": ["W 0.000 0.000 2.000", "C -0.839 1.454 3.416", "W 0.000 0.000 4.833", "C -0.840 1.454 6.252", "W -0.001 0.000 7.668", "C -0.840 1.454 9.095", "W 0.002 0.000 10.489", "Ta 2.502 0.000 12.883", "Ta 5.001 0.000 15.247"]}, "with 3 layers": {"neighbours_beneath_from_the_first_layer_up": ["2 W at 2.80 Å", "2 Ta at 2.84 Å, and straight above W at a depth of 4.84 Å", "2 Ta at 2.79 Å, and straight above Ta at a depth of 4.82 Å"], "bader_charges_from_the_first_layer_up_e": [0.18, 0.08, -0.08], "Hirshfeld_moments_from_the_first_layer_up_muB": [0.0, 0.0, 0.0], "top_layer's_d_band_centre_within_-10_to_8_eV_of_the_Fermi_level_eV": 1.22, "work_function_eV": 5.09, "atoms_ang": ["W 0.000 0.000 2.000", "C -0.839 1.454 3.416", "W 0.000 0.000 4.833", "C -0.840 1.454 6.251", "W -0.001 0.000 7.669", "C -0.838 1.454 9.095", "W 0.003 0.000 10.489", "Ta 2.506 0.001 12.886", "Ta 5.015 0.001 15.324", "Ta 7.534 0.001 17.705"]}}, "run_times": ["r²SCAN+rVV10 relaxation of a clean slab (7 atoms): 46 s on 16 vCPUs (AMD EPYC).", "r²SCAN+rVV10 relaxation of whole layers, with the search for lower states, in the DFT code, 28 runs (8 to 10 atoms): 152 to 705 s each on 8 vCPUs (AMD EPYC, Intel Xeon).", "r²SCAN+rVV10 relaxation of whole layers from a shifted start, with no symmetry, in the DFT code, 3 runs (8 to 10 atoms): 38 to 54 s each on 8 vCPUs (AMD EPYC).", "PBEsol relaxation of a clean slab (7 atoms): 4 s on 16 vCPUs (AMD EPYC).", "PBEsol relaxation of whole layers, with the search for lower states, in the DFT code, 3 runs (8 to 10 atoms): 62 to 108 s each on 8 vCPUs (AMD EPYC).", "PBEsol relaxation of whole layers from a shifted start, with no symmetry, in the DFT code, 3 runs (8 to 10 atoms): 24 to 44 s each on 8 vCPUs (AMD EPYC).", "rev-vdW-DF2 relaxation of a clean slab (7 atoms): 7 s on 16 vCPUs (AMD EPYC).", "rev-vdW-DF2 relaxation of whole layers, with the search for lower states, in the DFT code, 3 runs (8 to 10 atoms): 89 to 131 s each on 8 vCPUs (AMD EPYC).", "rev-vdW-DF2 relaxation of whole layers from a shifted start, with no symmetry, in the DFT code, 3 runs (8 to 10 atoms): 38 to 47 s each on 8 vCPUs (AMD EPYC).", "RPBE relaxation of a clean slab (7 atoms): 4 s on 16 vCPUs (AMD EPYC).", "RPBE relaxation of whole layers, with the search for lower states, in the DFT code, 3 runs (8 to 10 atoms): 64 to 148 s each on 8 vCPUs (AMD EPYC).", "RPBE relaxation of whole layers from a shifted start, with no symmetry, in the DFT code, 3 runs (8 to 10 atoms): 29 to 46 s each on 8 vCPUs (AMD EPYC).", "r²SCAN+rVV10 single point of a clean slab, with the search for lower states, in the DFT code (7 atoms): 42 s on 16 vCPUs (AMD EPYC).", "r²SCAN+rVV10 states of a free atom in the DFT code (1 atoms): 49 s on 8 vCPUs (AMD EPYC).", "r²SCAN+rVV10 relaxation of a bulk metal in the DFT code (1 atoms): 12 s on 8 vCPUs (AMD EPYC).", "PBEsol single point of a clean slab, with the search for lower states, in the DFT code (7 atoms): 22 s on 16 vCPUs (AMD EPYC).", "PBEsol states of a free atom in the DFT code (1 atoms): 16 s on 8 vCPUs (AMD EPYC).", "PBEsol relaxation of a bulk metal in the DFT code (1 atoms): 8 s on 8 vCPUs (AMD EPYC).", "rev-vdW-DF2 single point of a clean slab, with the search for lower states, in the DFT code (7 atoms): 25 s on 16 vCPUs (AMD EPYC).", "rev-vdW-DF2 states of a free atom in the DFT code (1 atoms): 31 s on 8 vCPUs (AMD EPYC).", "rev-vdW-DF2 relaxation of a bulk metal in the DFT code (1 atoms): 11 s on 8 vCPUs (AMD EPYC).", "RPBE single point of a clean slab, with the search for lower states, in the DFT code (7 atoms): 21 s on 16 vCPUs (AMD EPYC).", "RPBE states of a free atom in the DFT code (1 atoms): 17 s on 8 vCPUs (AMD EPYC).", "RPBE relaxation of a bulk metal in the DFT code (1 atoms): 9 s on 8 vCPUs (AMD EPYC)."]}